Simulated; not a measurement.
{"formula": "Y4Pt5Cu", "space_group": "C2/m", "property": "orbital make-up of the electronic states", "method": {"name": "r²SCAN, with Löwdin's projections of the states", "program": "our DFT code", "known_error": "In our tests on 61 crystals, our DFT code and VASP agreed within 0.05 eV on a centre and 1 point on a share nine times in ten, but another choice of orbitals often changes a share by 10 to 60% of itself, and typically moves a centre by 0.1 eV, or by 0.3 for an early metal's d and 0.7 for a metal's p."}, "notes": ["Our DFT code projects the states on free atoms' orbitals, made orthogonal by Löwdin's method, and our own script averages over energy, so counts and shares are approximate.", "A shell's centre is the mean energy of the middle 80% of its filled states, over all its element's atoms, and its marks are the means around their 10% and 90% points. Its count includes its share of the bonds, so a formally empty shell has one too.", "Energies are from the Fermi level, and states are counted down to −12 eV, or −17 for Y 4d. A shell may have gaps between its marks, so its centre is a mean and needn't be a level. Weight in a distant band can pull a mark far out, and the centre too.", "Densities of states are of both spins, and are converged to about 5%, except beside narrow peaks and in dips. Those at the Fermi level are averaged over about 0.1 eV, so beside a steep edge they take in its tail.", "The rest of the states lies in shells that aren't named, such as most elements' outer s, or in no orbital, as between the atoms. Most metals' empty p shells aren't projected on, so their neighbours' counts and shares take in part of that weight.", "The d shell of Y is wide enough to take in part of the neighbours' states, so its weight in the filled states and at the Fermi level can be too high.", "These states are calculated without spin–orbit coupling, which would split Pt 5d."], "values": {"filled_shells": {"Y 4d": {"electrons_per_atom": 2.0, "centre_eV": -2.92, "lower_mark_eV": -5.2, "upper_mark_eV": -0.4}, "Pt 5d": {"electrons_per_atom": 9.1, "centre_eV": -3.38, "lower_mark_eV": -4.8, "upper_mark_eV": -1.9}, "Cu 3d": {"electrons_per_atom": 9.7, "centre_eV": -2.77, "lower_mark_eV": -4.3, "upper_mark_eV": -1.7}}, "states_at_the_fermi_level_per_eV_per_atom": 0.4, "mean_states_per_eV_per_atom_in_ranges_from_the_fermi_level": {"−1.5 to 0 eV": 0.4, "−0.3 to 0 eV": 0.46, "0 to 0.3 eV": 0.45, "0 to 1.5 eV": 0.61}, "shares_at_the_fermi_level_percent": {"Y 4d": 49, "Pt 5d": 16, "Cu 3d": 3, "the rest": 32}, "states_at_the_fermi_level_per_eV_per_atom_of_its_element": {"Y 4d": 0.49, "Pt 5d": 0.13, "Cu 3d": 0.13}}, "structure": {"cell": {"a": 17.096, "b": 4.328, "c": 5.55, "beta": 100.72}, "sites": [["Y", "4i", 0.171, 0, 0.8165], ["Y", "4i", 0.3904, 0, 0.7302], ["Pt", "2a", 0, 0, 0], ["Pt", "4i", 0.2306, 0, 0.3371], ["Pt", "4i", 0.4417, 0, 0.2617], ["Cu", "2c", 0, 0, 0.5]], "relaxed_in": "r²SCAN", "starting_structure": "a guess, made by putting other elements into another crystal's structure, and relaxing or resizing it with learned potentials"}, "ground_state": {"method": "r²SCAN", "program": "our DFT code", "energy_above_hull_meV_per_atom": 4, "magnetic_order": "none"}, "notes_on_the_results": {"notes": ["Within 1.5 eV of the Fermi level the density of states, per eV and atom and averaged over about 0.1 eV, is highest (0.78) at +1.40 eV. Within 1.5 eV of the Fermi level it is lowest (0.34) at −0.95 eV."]}, "run_times": {"this_property": ["Our DFT code, r²SCAN single point with density of states (10 atoms, 567 k-points, 3,072-point k-mesh for the density of states): 75 s on 16 vCPUs (AMD EPYC)."]}}